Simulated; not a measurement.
{"property": "segregation of a dopant, solute or vacancy to a planar fault", "host": "Ir", "host_structure": "fcc", "fault": "top of the slip by 1/6[1 1 -2] on (1 1 1)", "guest": "Ru on a site of Ir", "series": ["Guests on sites of Ir at the top of the slip by 1/6[1 1 -2] on (1 1 1) in fcc Ir"], "definition": "A segregation energy is that of the cell with the guest at a site, less that with it at the reference, 10.0 Å from the fault's middle. A negative one means that the fault binds the guest. The crystal has slipped by 0.58 of the vector, where its energy is highest, so a negative one lowers the barrier to slip.", "method": "r²SCAN, with plane waves and PAW, in a fixed periodic cell of 120 sites, in which the faults lie 22 Å apart and the guest 9.4 Å from its images. The learned potential PET-MAD, which knows no charge, relaxed 15 starts, with the guest or its neighbours pushed off each site. r²SCAN relaxed every atom, from each ideal site, keeping each start's symmetry, with each atomic plane's centre held sideways. The plane waves faded out smoothly about a cutoff of 570 eV, with Gaussian smearing of 0.2 eV, and energies are taken to zero width. It was relaxed on 4×4×1 k-points, and its energy is on 7×7×2. The DFT code's search for lower electronic states ran on each final structure, on the coarser mesh, and included magnetic ones. PBEsol and RPBE repeated the main sites as single points on r²SCAN's structures, at 360 and 360 eV. The structures were scaled by 0.996 for PBEsol and 1.011 for RPBE, which brings the pure host to that functional's own volume. There is no spin–orbit coupling, and no vibration or temperature. Neighbours are listed out to 3.32 Å, or to 1.22 times the nearest one's distance if that is more.", "known_errors": "These segregation energies haven't been checked against measurements. Wider or longer cells, or denser k-meshes, moved the energies of ten substitutional solutes in nonmagnetic elemental metals by 0.005 eV (5%) on average, and at most by 0.02. Larger cells weren't tried in compounds. A search with three times the starts and no symmetry changed one of 13 cases drawn at random, none of them an interstitial, by over 0.01 eV. That was Ni in TiN, by 0.06, which can leave its site in several directions. A metal's expansion is an estimate, corrected by the finer mesh's stress and a guessed stiffness, and can differ by 0.05 Å from its relaxed structure's.", "segregation_energy_on_the_site_nearest_the_fault's_middle_eV": {"r2SCAN": 0.06, "PBEsol": 0.06, "RPBE": 0.055}, "agreement": "The methods agree on the sign. They span 0.005, or 9% of their mean size.", "lowest_site_near_the_fault": {"height_ang": -3.37, "segregation_energy_eV": {"r2SCAN": -0.039, "PBEsol": -0.036, "RPBE": -0.035}}, "sites": [{"height_ang": -1.16, "segregation_energy_eV": {"r2SCAN": 0.06, "PBEsol": 0.06, "RPBE": 0.055}, "r2SCAN": {"without_the_guest": {"neighbours_ang": "2 Ir at 2.695, 3 Ir at 2.707, 6 Ir at 2.719, 1 Ir at 3.220", "bader_charge_e": -0.02}, "neighbours_ang": "1 Ir at 2.675, 4 Ir at 2.690, 2 Ir at 2.703, 2 Ir at 2.710, 2 Ir at 2.721, 1 Ir at 3.205", "move_off_the_site_ang": 0.01, "bader_charge_e": 0.36, "segregation_on_the_coarser_mesh_eV": 0.068}}, {"height_ang": -3.37, "segregation_energy_eV": {"r2SCAN": -0.039, "PBEsol": -0.036, "RPBE": -0.035}, "r2SCAN": {"without_the_guest": {"neighbours_ang": "3 Ir at 2.707, 9 Ir at 2.718", "bader_charge_e": 0.02}, "neighbours_ang": "3 Ir at 2.691, 2 Ir at 2.702, 6 Ir at 2.708, 1 Ir at 2.714", "move_off_the_site_ang": 0.01, "bader_charge_e": 0.4, "segregation_on_the_coarser_mesh_eV": -0.037}}, {"height_ang": -5.58, "segregation_energy_eV": {"r2SCAN": -0.003}, "r2SCAN": {"without_the_guest": {"neighbours_ang": "12 Ir at 2.718", "bader_charge_e": 0.0}, "neighbours_ang": "12 Ir at 2.707", "move_off_the_site_ang": 0.0, "bader_charge_e": 0.38, "segregation_on_the_coarser_mesh_eV": -0.001}}, {"height_ang": -7.8, "segregation_energy_eV": {"r2SCAN": 0.0}, "r2SCAN": {"without_the_guest": {"neighbours_ang": "12 Ir at 2.719", "bader_charge_e": 0.0}, "neighbours_ang": "12 Ir at 2.707", "move_off_the_site_ang": 0.0, "bader_charge_e": 0.38, "segregation_on_the_coarser_mesh_eV": 0.003}}, {"height_ang": -10.02, "role": "the reference", "stands_at_eV": 0.0, "r2SCAN": {"without_the_guest": {"neighbours_ang": "12 Ir at 2.719", "bader_charge_e": 0.0}, "neighbours_ang": "12 Ir at 2.707", "move_off_the_site_ang": 0.0, "bader_charge_e": 0.38}}], "change_in_the_fault's_energy_for_each_percent_of_those_sites_mJ_per_m2": {"about": "It's an estimate for dilute guests spread at random, with no segregation. One part sums the energies on the 6 atomic planes of Ir nearest the fault, and is uncertain by about 0.8, from the reference alone. The other is from the fault's own stress, as each per cent changes the lattice by −0.017%, taken as alike along all axes.", "r2SCAN": 1.0, "its_parts": {"from_the_sites": 0.9, "from_the_lattice": 0.0}}, "relaxation_volume_at_the_reference_from_the_cell's_pressure_r2SCAN_ang3": -0.7, "clean_fault_r2SCAN": {"energy_mJ_per_m2": 730, "expansion_along_the_normal_ang": 0.07, "volume_for_each_site_ang3": 14.26}, "perfect_crystal_r2SCAN": {"space_group": "Fm-3m (225)", "unstrained_cell_to_which_the_indices_refer": {"a_ang": 3.845, "b_ang": 3.845, "c_ang": 3.845, "alpha": 90.0, "beta": 90.0, "gamma": 90.0}, "bulk_modulus_at_fixed_shape_and_sites_GPa": 377}, "structures_r2SCAN": {"about": "The atoms are those nearest the guest, in Å from it, with z along the fault's normal.", "cell_ang": [[8.157, -4.709, 0.0], [0.0, 9.419, 0.0], [-0.571, 1.24, 22.269]], "at_a_height_of_-1.16_ang": ["Ru 0.000 0.000 0.000", "Ir -1.341 -0.774 -2.182", "Ir 0.010 1.567 -2.186", "Ir 1.361 -0.774 -2.186", "Ir 0.799 -1.107 2.317", "Ir -0.560 1.247 2.317", "Ir -1.346 -2.344 0.001", "Ir -2.703 0.007 0.002", "Ir 1.365 -2.340 0.004", "Ir -1.346 2.353 0.004", "Ir 1.364 2.354 0.003", "Ir 2.721 0.006 0.003", "Ir -1.916 -1.106 2.319", "Ir 2.152 1.243 2.322", "Ir 0.009 -3.134 -2.199", "Ir -2.711 1.576 -2.199", "Ir 2.726 1.575 -2.197", "Ir -0.563 -3.464 2.325", "Ir -3.282 1.245 2.325", "Ir 0.797 3.599 2.325", "Ir 3.515 -1.108 2.325", "Ir -0.562 -0.323 4.527", "Ir 0.008 -1.563 -4.414", "Ir -1.350 0.790 -4.414", "Ir 1.367 0.790 -4.414", "Ir -2.710 -3.132 -2.199", "Ir 2.154 -3.463 2.324", "Ir -1.923 3.599 2.324", "Ir -4.068 -2.348 0.005", "Ir 2.726 -3.133 -2.199"], "at_the_reference": ["Ru 0.000 0.000 0.000", "Ir 1.354 0.781 2.209", "Ir -1.354 0.781 2.209", "Ir 1.353 -0.782 -2.210", "Ir 1.353 2.344 0.000", "Ir 2.707 0.000 0.000", "Ir 0.000 -1.564 2.209", "Ir 1.353 -2.345 0.000", "Ir -2.707 0.000 0.000", "Ir -1.354 -0.782 -2.210", "Ir -1.354 2.344 0.000", "Ir 0.000 1.563 -2.210", "Ir -1.354 -2.345 0.000", "Ir 2.718 1.569 -2.218", "Ir -2.718 -1.569 2.217", "Ir 0.000 -3.138 -2.218", "Ir 2.718 -1.569 2.217", "Ir -2.718 1.569 -2.218", "Ir 0.000 3.138 2.217", "Ir 1.359 0.784 -4.436", "Ir 0.000 -1.569 -4.436", "Ir -1.359 0.784 -4.436", "Ir 0.000 1.569 4.438", "Ir 2.718 3.138 2.218", "Ir 4.077 -0.785 -2.218", "Ir -1.359 3.923 -2.218", "Ir -1.359 -0.785 4.438", "Ir 1.359 -3.923 2.218", "Ir 1.359 -0.785 4.438", "Ir 2.718 -3.139 -2.218"]}, "run_times": ["r²SCAN relaxation of the perfect crystal, in the DFT code (1 atoms): 14 s on 8 vCPUs (AMD EPYC).", "r²SCAN single points of the perfect crystal, in the DFT code (10 atoms): 239 s on 8 vCPUs (AMD EPYC).", "r²SCAN relaxations and single points along a slip, in the DFT code, 2 runs (10 atoms): 245 to 1,993 s each on 16 vCPUs (AMD EPYC).", "a search of a guest's sites and forms on the learned potential PET-MAD (120 atoms): 40 s on 16 vCPUs (Intel Xeon).", "r²SCAN runs of the wide cell without a guest, in the DFT code, 2 runs (120 atoms): 493 to 1,418 s each on 16 vCPUs (AMD EPYC, Intel Xeon).", "r²SCAN relaxation and single point of a guest at one site, in the DFT code, 5 runs (120 atoms): 1,196 to 6,922 s each on 32 vCPUs (AMD EPYC, Intel Xeon).", "PBEsol search for the perfect crystal's volume, in the DFT code (1 atoms): 5 s on 8 vCPUs (AMD EPYC).", "PBEsol single points on r²SCAN's structures, in the DFT code, 3 runs (120 atoms): 873 to 1,514 s each on 16 vCPUs (AMD EPYC 9755, Intel Xeon 6975P-C).", "RPBE search for the perfect crystal's volume, in the DFT code (1 atoms): 4 s on 8 vCPUs (AMD EPYC).", "RPBE single points on r²SCAN's structures, in the DFT code, 3 runs (120 atoms): 1,024 to 1,594 s each on 16 vCPUs (AMD EPYC 9755, Intel Xeon, Intel Xeon 6975P-C)."]}